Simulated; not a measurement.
{"formula": "Cs2Cu(SeO4)2", "space_group": "P-1", "property": "magnetic ground state among collinear orders", "method": {"name": "r²SCAN", "program": "dft", "known_error": "On insulators without a U in our tests, it told rightly whether a magnet has a net moment or is an antiferromagnet in 124 of 135, missed measured ordered moments by 0.4 μB on average, and gave an order to 9 of 22 that really have none. Its competing phases and elements may have used any of our builds. Put on one zero, their energies agreed within 0.13 meV per atom in nine of ten, but about one magnetic run in fifty ended in another state."}, "notes": ["The moments are spins alone, and a site's is that within a sphere whose radius is about 0.4 of its atom's shortest bond.", "A label such as O1 counts that element's sites, in the structure's order."], "caution": "Some of these results are doubtful; see the notes after them.", "structure": {"cell": {"a": 5.004, "b": 7.951, "c": 7.781, "alpha": 73.36, "beta": 78.3, "gamma": 69.03}, "sites": [["Cs", "2i", 0.3532, 0.3278, 0.2933], ["Cu", "1a", 0, 0, 0], ["Se", "2i", 0.413, 0.2237, 0.8089], ["O", "2i", 0.206, 0.1643, 0.9996], ["O", "2i", 0.267, 0.4397, 0.7091], ["O", "2i", 0.2847, 0.7829, 0.1223], ["O", "2i", 0.467, 0.085, 0.6782]], "relaxed_in": "r²SCAN", "starting_structure": "a guess, made by putting other elements into another crystal's structure, and relaxing or resizing it with learned potentials"}, "values": {"magnetic_order": "antiferromagnetic", "kind_of_order_is_decided_in_this_method": true, "net_moment_μB_per_formula_unit": 0.0, "site_moments_μB": {"Cu": [0.67, -0.67], "O1": [0.06, -0.06], "O3": [0.06, -0.06]}, "list_of_orders": [{"order": "the ground state's order (spins opposed in all of the Cu–Cu pairs at 5.00 Å, all at 7.73 Å and none at 7.78 Å)", "energy_meV_per_magnetic_atom": -1.9}, {"order": "spins opposed in all of the Cu–Cu pairs at 5.00 Å, none at 7.73 Å and all at 7.78 Å", "energy_meV_per_magnetic_atom": -1.9}, {"order": "spins opposed in all of the Cu–Cu pairs at 5.00 Å, all at 7.73 Å and all at 7.78 Å", "energy_meV_per_magnetic_atom": -1.9}, {"order": "spins opposed in all of the Cu–Cu pairs at 5.00 Å, none at 7.73 Å and none at 7.78 Å", "energy_meV_per_magnetic_atom": -1.9}, {"order": "parallel spins", "energy_meV_per_magnetic_atom": 0}]}, "ground_state": {"method": "r²SCAN", "program": "dft", "energy_above_hull_meV_per_atom": 0}, "notes_on_the_results": {"notes": ["By their coarse meshes of k-points, the list's energies can be several meV off.", "Spins are opposed in all of the Cu–Cu pairs at 5.00 Å. The spins form alternating (100) layers, 4.6 Å apart.", "This is the lowest state found from 13 collinear starts. The list's distances and energies, per Cu, are from rougher runs with fewer k-points, on the structure relaxed from parallel spins. With the full k-points, and relaxed only where that promised a gain, this state lies 1.8 meV per Cu below parallel spins. Relaxing this order promised next to no gain, so its structure is the one to which the parallel start relaxed. The list leaves out further states, from 0.0 up.", "Without a U, the gap in r²SCAN of a compound with moments on an open d shell can be several times too narrow."]}}